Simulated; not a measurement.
{"formula": "Ra2HfSe2S2", "space_group": "I4/mmm", "property": "Bader charges", "method": {"name": "r²SCAN+rVV10, with Bader's analysis of the density", "program": "our DFT code", "known_error": "In our tests on over 100 crystals, our DFT code's and VASP's mean charges of an element differed by 0.01 e in the median, and by about 0.3 e at most, in perchlorates, where our DFT code's match a calculation with all the electrons."}, "notes": ["A Bader charge is not an oxidation state: in a salt it's usually smaller, and in an alloy it also counts how the atoms share the space.", "Our own script averages the atoms' charges, and gives any maximum of the density on a bond between two like atoms of a non-metal or metalloid to those atoms.", "The values leave out spin–orbit coupling.", "The remaining notes are on the crystal's structure and ground state.", "Nearly all the compounds of Ra from which the hull is built are copies of like elements' compounds, so a missing competing phase is likelier than usual.", "With spin–orbit coupling a gap in r²SCAN+rVV10 is usually too narrow, so it needn't be nearer the real one than the gap without."], "caution": "The crystal's structure or ground state is in some doubt; see the notes after the results.", "structure": {"cell": {"a": 4.986, "c": 16.723}, "sites": [["Ra", "4e", 0, 0, 0.3606], ["Hf", "2a", 0, 0, 0], ["Se", "4e", 0, 0, 0.1614], ["S", "4c", 0, 0.5, 0]], "relaxed_in": "r²SCAN+rVV10", "starting_structure": "a guess, made by putting other elements into another crystal's structure, with its cell estimated from like compounds, by learned potentials and a fit to DFT's volumes"}, "values": {"mean_charges_e": {"Ra": 1.53, "Hf": 2.2, "Se": -1.33, "S": -1.3}, "mean_basin_volumes_Å3": {"Ra": 31.1, "Hf": 12.3, "Se": 40.3, "S": 26.4}}, "ground_state": {"method": "r²SCAN+rVV10", "program": "our DFT code", "energy_above_hull_meV_per_atom": 0, "magnetic_order": "none"}, "notes_on_the_results": {"notes": ["The remaining notes are on the crystal's structure and ground state.", "At its size, the gap in r²SCAN+rVV10 is typically 20 to 40% too narrow, by our tests, and can be under half the real one."]}, "run_times": {"this_property": ["Our DFT code, r²SCAN+rVV10 single point with Bader charges (7 atoms, 243 k-points): 33 s on 4 vCPUs (Intel Xeon)."]}}